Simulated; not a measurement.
{"material": "C2/c Y₂MoO₆(100) on Fd-3m MgIn₂S₄(100)", "family": "junctions of semiconductors and insulators", "design": {"substrate": "MgIn2S4", "film": "Y2MoO6", "fit": 1}, "method": "One abrupt interface between two stoichiometric slabs in vacuum, at 0 K, with the film strained to the substrate. Indices are on the axes of each space group's standard setting. Each crystal was relaxed beforehand in r²SCAN+rVV10 in VASP. The learned potential PET-MAD ranked its faces and endings, and with D3 chose the arrangement, and but for magnetic metals and some other magnets set the film's thinning and inner displacements and each slab's far face, which DFT holds as they are. r²SCAN+rVV10 in our DFT code (PAW, 480 eV, dipole correction) relaxed up to 6 Å on each side of the interface, and the same atoms of each slab alone, for up to three pairs of endings. The values are those of the pair with the highest work of separation less the cost of its two cuts, which is the potential's less what the bare slabs gain in DFT. A further search with PET-MAD and D3 then tried MgIn₂S₄(100) ending in a chessboard of its tetrahedral cations, which needs a doubled cell. Its best pair of endings was relaxed in the same way, with its next if that was within 0.5 J/m², unless the potential put them over 1.5 J/m² behind the first search's best. They're ranked against single points of the first search's leading pair on that build. In that ranking the cuts' costs are from the bare slabs' DFT energies, with the potential's allowance for one face of a slab having relaxed more than the other. Any lead of under 0.4 J/m² then counts as a tie. Band edges are those of the unstrained bulk crystals in HSE06, plus any spin–orbit shift, lined up by the atoms' potentials in each slab's middle, and followed to the interface along any field there. The spin–orbit shifts of MgIn₂S₄ and Y₂MoO₆ are from r²SCAN in VASP.", "check_against_measurements": {"summary": "The valence offsets were compared with published measurements on 103 pairs, whatever face was measured, and the conduction offsets on 40, many of them derived from measured gaps. They were 0.91 and 0.93 eV off (root mean square). Half of the valence offsets were within 0.38 eV, but 19 missed by over 1 eV, and the worst by 3.9 eV. Sorted afterwards, those with a face that is said to be made neutral by a partly filled plane, or with a warning of a field, did no better than predicting no change, and those with a gap of over 6 eV were about 1.2 eV off. The work and the dipole are unchecked. About a fifth of the library was added after this comparison: most of its magnets, ordered alloys and semimetals, every crystal of over 24 atoms, and those with Pr, Nd or a noble gas.", "properties": {"valence offset": {"bar": "missed, with a mean error in a change of 0.92 eV, against a bar of 0.35 and 1.76 for predicting no change", "least_change_taken_as_resolved": "0.95 eV"}, "conduction offset": {"bar": "missed, with a mean error in a change of 0.70 eV, against a bar of 0.35 and 1.42 for predicting no change", "least_change_taken_as_resolved": "0.95 eV"}}}, "known_limit": "Our DFT code often warns that a k-mesh, which is shifted off Γ, lacks the crystal's symmetry. For 107 bulk crystals with that warning, the HSE06 gaps were within 0.1 eV of VASP's. Its effect on the slabs is untested.", "warnings": ["Only those faces of Y₂MoO₆ that have small cells were tried, so it may have one of lower energy.", "Nothing tests how far the two crystals would react in time, or whether this interface could be grown. Other faces, endings or oxygen contents can give very different values."], "caution": "Some of these results are doubtful; see the notes after them.", "substrate": {"formula": "MgIn2S4", "space_group": "Fd-3m", "lattice_lengths_A": [10.764, 10.764, 10.764], "face": "(100)", "cells_in_the_ending": 2, "outer_planes_before_relaxing": "Mg, In₄S₈ at 1.3 Å, Mg₂ at 2.7 Å", "on_the_relaxed_bare_face": "each element's outermost atom lies at a depth of 0.0 Å for S, 0.3 Å for Mg and 0.5 Å for In", "hse06_gap_eV": 2.73, "r2scan_rvv10_gap_without_spin_orbit_coupling_eV": 2.17, "spin_orbit_coupling_included": true, "bare_ionisation_energy_eV": 6.88, "bare_electron_affinity_eV": 4.15}, "film": {"formula": "Y2MoO6", "space_group": "C2/c", "lattice_lengths_A": [16.307, 10.98, 5.335], "face": "(100)", "cells_in_the_ending": 1, "outer_planes_before_relaxing": "O₄, Y₂Mo₂ at 1.1 Å, O₄ at 2.1 Å, O₄ at 2.5 Å", "on_the_relaxed_bare_face": "each element's outermost atom lies at a depth of 0.0 Å for O, 1.1 Å for Mo and 1.3 Å for Y", "note": "The lattice lengths are the unstrained crystal's, and the bare levels the strained film's.", "hse06_gap_eV": 3.33, "r2scan_rvv10_gap_without_spin_orbit_coupling_eV": 2.3, "spin_orbit_coupling_included": true, "bare_ionisation_energy_eV": 6.9, "bare_electron_affinity_eV": 3.58}, "fit": "2 cells of Y₂MoO₆(100) on 2 of MgIn₂S₄(100), with [010] along [001], in 115.9 Å² and 314 atoms; the film is strained by +0.9% and −2.0% in the plane and +0.4% along its normal", "values": {"valence_offset_eV": -0.5, "conduction_offset_eV": 0.1, "work_of_separation_J_per_m2": 0.9, "shortest_distance_across_A": 1.97, "interface_dipole_eV": -0.47, "alignment": "between types I and II, as the two conduction edges are nearly level"}, "standard_errors": {"work_of_separation_J_per_m2": 0.11, "valence_offset_eV": 0.28, "conduction_offset_eV": 0.28, "interface_dipole_eV": 0.56}, "definitions": {"valence_offset_eV": "The film's valence edge less the substrate's.", "conduction_offset_eV": "The film's conduction edge less the substrate's.", "work_of_separation_J_per_m2": "The energy to part the interface into two relaxed slabs, with the film still strained.", "shortest_distance_across_A": "The shortest distance between an atom of the substrate and one of the film.", "interface_dipole_eV": "How far joining raises the film's levels against the substrate's, from where a common vacuum level puts them.", "standard_errors": "Rough allowances for tied endings, a field in a slab, charge in r²SCAN's bands or a semimetal's gap on the k-mesh. They aren't statistical, and leave out the method's own error."}, "search": ["the learned potential PET-MAD, with D3's dispersion, relaxed 64 placings in its first search and 32 more in its further one, and has a work of separation of 0.89 J/m² for the reported placing", "MgIn₂S₄(100) is made neutral by a partly filled outer plane, and ends, before relaxing and in 2 cells of its face, in Mg, In₄S₈ at 1.3 Å, Mg₂ at 2.7 Å", "Y₂MoO₆ ends, before relaxing and in one cell of its face, in O₄, Y₂Mo₂ at 1.1 Å, O₄ at 2.1 Å, O₄ at 2.5 Å"], "other_endings": ["in the same functional, on the earlier build, with MgIn₂S₄ ending in InS₂, Mg at 1.4 Å, In₂S₄ at 2.8 Å (the cut goes through a plane of In₂S₄, and leaves it partly filled, with InS₂) (in 1 cell of its face), which ranks 0.10 J/m² behind: valence offset −1.06 eV, conduction offset −0.46 eV, dipole −1.59 eV and work of separation 1.12 J/m², with a bare ionisation energy of 7.47 eV for MgIn₂S₄ and O–Mg nearest across (its joined cell's furthest atom, of S, moved 4.70 Å; less sure, for a rearranged joined cell and a rearranged bare slab)"], "bonding": "shortest distance across 1.97 Å (O–Mg, the film's atom first); contacts within 1.17 times their covalent radii and 0.7 Å of both atoms' shortest: O–Mg 2.6 per nm² at 1.97–2.00 Å, O–In 2.6 per nm² at 2.27–2.31 Å, Y–S 5.2 per nm² at 2.84–3.41 Å, Y–In 0.9 per nm² at 3.63 Å", "structure": {"cell_A": [[7.612, 7.612, 0.0], [-7.612, 7.612, 0.0], [0.0, 0.0, 56.0]], "symbols": "Mg S S S S In In In In S S S S Mg Mg S S S S In In In In S S S S Mg Mg S S S S In In In In S S S S Mg Mg S S S S In In In In S S S S Mg Mg S S S S In In In In S S S S Mg Mg S S S S In In In In S S S S Mg Mg S S S S In In In In S S S S Mg O O O O Y Y Mo Mo O O O O O O O O Y Y Y Y O O O O O O O O Mo Mo Y Y O O O O O O O O Y Y Mo Mo O O O O O O O O Y Y Y Y O O O O O O O O Mo Mo Y Y O O O O O O O O Y Y Mo Mo O O O O O O O O Y Y Y Y O O O O O O O O Mo Mo Y Y O O O O O O O O Y Y Mo Mo O O O O O O O O Y Y Y Y O O O O O O O O Mo Mo Y Y O O O O O O O O Y Y Mo Mo O O O O O O O O Y Y Y Y O O O O O O O O Mo Mo Y Y O O O O O O O O Y Y Mo Mo O O O O O O O O Y Y Y Y O O O O O O O O Mo Mo Y Y O O O O", "substrate_atoms": 98, "positions_from_the_learned_potential_A": [[-2.39, 3.82, 7.53], [-0.03, 9.23, 7.23], [-0.03, 13.6, 7.23], [-0.22, 1.94, 7.29], [-0.24, 5.66, 7.29], [5.69, 7.64, 7.73], [1.66, 7.45, 7.74], [-1.93, 7.58, 7.73], [-5.95, 7.76, 7.74], [-3.82, 5.8, 7.54], [3.81, 9.44, 7.54], [3.69, 5.95, 7.52], [-3.92, 9.28, 7.52], [0.02, 11.42, 8.58], [0.21, 3.8, 8.85], [1.99, 7.58, 10.24], [-2.05, 7.59, 10.26], [-5.62, 7.64, 10.24], [5.56, 7.64, 10.26], [3.74, 9.52, 10.14], [3.86, 5.69, 10.11], [-3.75, 9.53, 10.11], [-3.88, 5.71, 10.15], [-1.95, 11.42, 10.17], [1.97, 11.42, 10.22], [-1.99, 3.81, 10.14], [2.09, 3.81, 10.28], [-0.02, 7.62, 11.58], [7.59, 7.61, 11.58], [-3.81, 5.61, 12.79], [-3.81, 9.62, 12.79], [3.81, 5.61, 12.79], [3.81, 9.62, 12.79], [1.9, 3.81, 12.86], [-1.9, 3.81, 12.86], [1.9, 11.42, 12.86], [-1.9, 11.42, 12.86], [-0.0, 9.62, 12.93], [-0.0, 5.61, 12.93], [-0.0, 2.01, 12.93], [-0.0, 13.22, 12.93], [-3.81, 7.61, 14.2], [3.81, 7.61, 14.2], [-1.8, 3.81, 15.48], [1.8, 11.42, 15.48], [-1.8, 11.42, 15.48], [1.8, 3.81, 15.48], [0.0, 5.71, 15.55], [0.0, 1.9, 15.55], [-0.0, 13.32, 15.55], [-0.0, 9.51, 15.55], [-5.81, 7.61, 15.62], [-1.8, 7.61, 15.62], [1.8, 7.61, 15.62], [5.81, 7.61, 15.62], [3.81, 11.42, 16.9], [3.81, 3.81, 16.9], [0.0, 9.41, 18.17], [0.0, 13.42, 18.17], [0.0, 1.8, 18.17], [0.0, 5.81, 18.17], [5.71, 7.61, 18.24], [1.9, 7.61, 18.24], [-1.9, 7.61, 18.24], [-5.71, 7.61, 18.24], [-3.81, 5.81, 18.31], [3.81, 9.41, 18.31], [3.81, 5.81, 18.31], [-3.81, 9.41, 18.31], [-0.03, 11.41, 19.61], [0.01, 3.81, 19.66], [2.14, 7.7, 20.94], [-2.02, 7.68, 20.82], [-5.72, 7.58, 20.85], [5.63, 7.61, 20.99], [3.88, 9.55, 20.8], [3.89, 5.71, 21.1], [-3.88, 9.53, 20.87], [-3.85, 5.75, 20.87], [-1.96, 11.41, 21.09], [1.98, 11.33, 21.08], [-2.1, 3.83, 20.96], [2.1, 3.9, 20.93], [0.01, 7.91, 22.24], [-0.01, 0.02, 22.59], [-3.82, 5.6, 23.35], [-4.1, 9.45, 23.39], [3.98, 5.36, 23.89], [3.1, 10.42, 25.4], [1.81, 3.86, 23.62], [-1.65, 4.34, 23.6], [1.74, 11.53, 23.6], [-2.11, 10.97, 23.7], [-0.02, 9.65, 23.99], [0.23, 5.81, 23.29], [-0.2, 2.31, 23.44], [0.22, 13.38, 24.38], [-4.27, 7.48, 24.92], [0.28, 4.77, 48.77], [1.59, 2.28, 48.77], [3.03, 5.06, 48.69], [-2.5, 3.34, 48.69], [4.99, 4.99, 47.51], [5.17, 8.98, 47.51], [1.56, 4.93, 47.67], [-6.18, 8.61, 47.67], [1.27, 6.57, 46.87], [-0.21, 1.28, 46.87], [3.19, 8.65, 46.67], [5.33, 6.98, 46.67], [1.35, 3.63, 46.39], [-4.88, 8.81, 46.39], [3.55, 4.99, 46.06], [-2.43, 2.81, 46.06], [-0.62, 14.38, 45.09], [3.4, 6.99, 45.09], [-4.28, 10.67, 45.13], [-0.5, 3.03, 45.13], [-0.66, 1.12, 43.98], [1.44, 7.02, 43.98], [1.51, 2.52, 43.84], [0.04, 4.85, 43.84], [3.46, 8.88, 43.71], [5.09, 6.71, 43.71], [-2.33, 3.41, 43.46], [2.95, 4.88, 43.46], [1.11, 1.2, 42.7], [1.35, 5.26, 42.7], [5.24, 8.59, 42.47], [-2.23, 12.54, 42.47], [-0.25, 1.58, 41.53], [0.97, 6.61, 41.53], [-5.23, 8.93, 41.44], [1.24, 3.98, 41.44], [6.02, 6.81, 40.99], [3.36, 7.95, 40.99], [4.85, 10.35, 40.89], [3.62, 5.32, 40.89], [-0.64, 3.34, 39.95], [3.02, 3.2, 39.95], [-0.32, 14.54, 39.72], [3.24, 6.68, 39.72], [-0.69, 0.91, 38.96], [1.65, 7.05, 38.96], [1.13, 3.05, 38.74], [-0.49, 5.23, 38.74], [-0.72, 13.22, 38.57], [4.56, 7.08, 38.57], [-2.35, 3.2, 38.46], [3.16, 4.9, 38.46], [1.18, 4.93, 37.32], [-6.18, 8.99, 37.32], [5.19, 8.94, 37.32], [-2.58, 12.59, 37.32], [1.15, 6.91, 36.18], [-0.55, 1.4, 36.18], [3.33, 8.31, 36.07], [5.67, 6.84, 36.07], [1.48, 3.26, 35.9], [-0.7, 4.88, 35.9], [3.3, 5.4, 35.69], [-6.65, 6.87, 35.69], [2.93, 6.99, 34.92], [6.98, 7.24, 34.92], [-4.36, 10.58, 34.7], [-0.41, 3.11, 34.7], [1.57, 7.37, 33.76], [6.6, 8.6, 33.76], [4.2, 7.11, 33.66], [-0.75, 13.58, 33.66], [0.23, 4.99, 33.21], [1.38, 2.33, 33.21], [2.86, 4.72, 33.11], [-2.17, 3.5, 33.11], [4.98, 5.33, 32.17], [4.84, 8.99, 32.17], [1.51, 5.1, 31.94], [-6.35, 8.66, 31.94], [1.14, 6.7, 31.19], [-0.33, 1.42, 31.21], [-0.86, 12.66, 30.93], [5.13, 7.21, 30.93], [1.1, 3.8, 30.78], [-5.05, 9.06, 30.77], [3.28, 5.16, 30.66], [-2.63, 3.1, 30.71], [6.81, 6.94, 29.54], [3.24, 7.16, 29.55], [3.13, 3.28, 29.51], [-0.74, 3.26, 29.53], [-0.91, 1.36, 28.55], [-2.58, 11.02, 28.4], [1.29, 2.66, 28.19], [-0.12, 5.05, 28.13], [3.2, 9.03, 28.19], [4.92, 7.0, 27.96], [-6.41, 7.27, 27.97], [2.9, 5.06, 27.83], [0.87, 1.25, 27.12], [1.28, 5.39, 27.03], [5.07, 9.03, 27.12], [5.09, 5.1, 27.0], [-0.54, 1.19, 26.06], [-2.41, 10.71, 25.91], [-5.47, 8.74, 25.91], [1.29, 4.12, 25.81], [-3.52, 8.58, 48.77], [-2.22, 6.08, 48.77], [-0.78, 8.87, 48.69], [-6.3, 7.14, 48.69], [1.19, 8.8, 47.51], [1.37, 12.79, 47.51], [-2.24, 8.74, 47.67], [-2.37, 4.8, 47.67], [-2.53, 10.38, 46.87], [-4.01, 5.09, 46.87], [-0.62, 12.45, 46.67], [1.52, 10.79, 46.67], [-2.45, 7.43, 46.39], [-1.07, 5.01, 46.39], [-0.26, 8.79, 46.06], [-6.24, 6.62, 46.06], [3.18, 10.57, 45.09], [-0.4, 10.79, 45.09], [-0.47, 6.86, 45.13], [-4.31, 6.84, 45.13], [-4.47, 4.92, 43.98], [-2.36, 10.83, 43.98], [-2.3, 6.33, 43.84], [-3.77, 8.66, 43.84], [-0.35, 12.69, 43.71], [1.29, 10.52, 43.71], [-6.13, 7.22, 43.46], [-0.86, 8.69, 43.46], [-2.7, 5.01, 42.7], [-2.45, 9.06, 42.7], [1.43, 12.4, 42.47], [1.57, 8.74, 42.47], [-4.06, 5.39, 41.53], [-2.83, 10.42, 41.53], [-1.42, 5.13, 41.44], [-2.57, 7.79, 41.44], [2.21, 10.61, 40.99], [-0.45, 11.76, 40.99], [1.04, 14.16, 40.89], [-0.18, 9.13, 40.89], [-4.45, 7.15, 39.95], [-0.78, 7.01, 39.95], [3.49, 10.73, 39.72], [-0.56, 10.48, 39.72], [-4.49, 4.72, 38.96], [-2.16, 10.86, 38.96], [-2.68, 6.86, 38.74], [-4.3, 9.04, 38.74], [3.09, 9.42, 38.57], [0.75, 10.89, 38.57], [-6.15, 7.01, 38.46], [-0.65, 8.71, 38.46], [-2.63, 8.73, 37.32], [-2.37, 5.18, 37.32], [1.38, 12.75, 37.32], [1.23, 8.78, 37.32], [-2.65, 10.72, 36.18], [-4.35, 5.21, 36.18], [-0.48, 12.11, 36.07], [1.86, 10.64, 36.07], [-2.33, 7.06, 35.9], [-4.51, 8.69, 35.9], [-0.51, 9.2, 35.69], [-2.84, 3.06, 35.69], [-0.88, 10.8, 34.92], [3.17, 11.05, 34.92], [-0.55, 6.77, 34.7], [-4.22, 6.91, 34.7], [-2.24, 11.18, 33.76], [2.79, 12.4, 33.76], [0.4, 10.92, 33.66], [3.06, 9.77, 33.66], [-3.58, 8.79, 33.21], [-2.43, 6.13, 33.21], [-0.94, 8.53, 33.11], [-5.97, 7.31, 33.11], [1.18, 9.13, 32.17], [1.04, 12.8, 32.17], [-2.3, 8.91, 31.94], [-2.55, 4.86, 31.94], [-2.66, 10.49, 31.16], [-4.14, 5.24, 31.18], [2.95, 8.84, 30.98], [1.31, 11.02, 30.95], [-2.7, 7.6, 30.79], [-1.24, 5.27, 30.79], [-0.52, 8.98, 30.66], [-6.44, 6.88, 30.67], [3.01, 10.73, 29.59], [-0.58, 10.97, 29.57], [-0.6, 7.08, 29.53], [-4.55, 7.01, 29.54], [-4.66, 5.08, 28.47], [1.26, 7.21, 28.48], [-2.43, 6.46, 28.2], [-3.87, 8.84, 28.23], [-0.62, 12.84, 28.03], [1.08, 10.74, 28.09], [-2.59, 3.55, 27.98], [-0.91, 8.87, 27.84], [-3.0, 5.17, 27.12], [-2.5, 9.3, 27.13], [1.29, 12.64, 27.04], [1.35, 8.87, 27.03], [-4.36, 5.93, 26.16], [1.3, 6.79, 25.97], [-1.88, 4.92, 25.78], [-2.65, 8.11, 25.87]], "relaxed_positions_A": [[-2.39, 3.82, 7.53], [-0.03, 9.23, 7.23], [-0.03, 13.6, 7.23], [-0.22, 1.94, 7.29], [-0.24, 5.66, 7.29], [5.69, 7.64, 7.73], [1.66, 7.45, 7.74], [-1.93, 7.58, 7.73], [-5.95, 7.76, 7.74], [-3.82, 5.8, 7.54], [3.81, 9.44, 7.54], [3.69, 5.95, 7.52], [-3.92, 9.28, 7.52], [0.02, 11.42, 8.58], [0.21, 3.8, 8.85], [1.99, 7.58, 10.24], [-2.05, 7.59, 10.26], [-5.62, 7.64, 10.24], [5.56, 7.64, 10.26], [3.74, 9.52, 10.14], [3.86, 5.69, 10.11], [-3.75, 9.53, 10.11], [-3.88, 5.71, 10.15], [-1.95, 11.42, 10.17], [1.97, 11.42, 10.22], [-1.99, 3.81, 10.14], [2.09, 3.81, 10.28], [-0.02, 7.62, 11.58], [7.59, 7.61, 11.58], [-3.81, 5.61, 12.79], [-3.81, 9.62, 12.79], [3.81, 5.61, 12.79], [3.81, 9.62, 12.79], [1.9, 3.81, 12.86], [-1.9, 3.81, 12.86], [1.9, 11.42, 12.86], [-1.9, 11.42, 12.86], [0.0, 9.62, 12.93], [0.0, 5.61, 12.93], [0.0, 2.01, 12.93], [0.0, 13.22, 12.93], [-3.81, 7.61, 14.2], [3.81, 7.61, 14.2], [-1.8, 3.81, 15.48], [1.8, 11.42, 15.48], [-1.8, 11.42, 15.48], [1.8, 3.81, 15.48], [0.0, 5.71, 15.55], [0.0, 1.9, 15.55], [0.0, 13.32, 15.55], [0.0, 9.51, 15.55], [-5.81, 7.61, 15.62], [-1.8, 7.61, 15.62], [1.8, 7.61, 15.62], [5.81, 7.61, 15.62], [3.81, 11.42, 16.9], [3.81, 3.81, 16.9], [0.0, 9.41, 18.17], [0.0, 13.42, 18.17], [0.0, 1.8, 18.17], [0.0, 5.81, 18.17], [5.71, 7.61, 18.24], [1.9, 7.61, 18.24], [-1.9, 7.61, 18.24], [-5.71, 7.61, 18.24], [-3.81, 5.81, 18.31], [3.81, 9.41, 18.31], [3.81, 5.81, 18.31], [-3.81, 9.41, 18.31], [-0.03, 11.42, 19.61], [0.01, 3.81, 19.65], [2.12, 7.69, 20.95], [-2.02, 7.68, 20.83], [-5.72, 7.58, 20.86], [5.62, 7.61, 20.99], [3.87, 9.54, 20.8], [3.88, 5.71, 21.07], [-3.88, 9.53, 20.89], [-3.85, 5.76, 20.87], [-1.96, 11.42, 21.09], [1.98, 11.34, 21.07], [-2.09, 3.82, 20.95], [2.08, 3.9, 20.96], [0.0, 7.89, 22.26], [-0.01, 0.02, 22.59], [-3.81, 5.6, 23.35], [-4.07, 9.48, 23.41], [3.99, 5.39, 23.95], [3.09, 10.44, 25.42], [1.83, 3.87, 23.64], [-1.65, 4.33, 23.56], [1.74, 11.53, 23.59], [-2.08, 11.02, 23.7], [-0.01, 9.66, 24.0], [0.22, 5.83, 23.39], [-0.19, 2.3, 23.49], [0.2, 13.36, 24.37], [-4.25, 7.49, 24.93], [0.28, 4.76, 48.76], [1.59, 2.26, 48.76], [3.03, 5.04, 48.68], [-2.5, 3.32, 48.68], [5.0, 4.98, 47.5], [5.18, 8.96, 47.5], [1.56, 4.91, 47.66], [-6.18, 8.59, 47.66], [1.27, 6.55, 46.86], [-0.2, 1.27, 46.86], [3.19, 8.63, 46.66], [5.33, 6.96, 46.66], [1.36, 3.61, 46.38], [-4.88, 8.79, 46.38], [3.55, 4.97, 46.05], [-2.43, 2.79, 46.05], [-0.62, 14.36, 45.08], [3.4, 6.97, 45.08], [-4.28, 10.65, 45.12], [-0.5, 3.01, 45.12], [-0.66, 1.1, 43.97], [1.44, 7.0, 43.97], [1.51, 2.5, 43.83], [0.04, 4.84, 43.83], [3.46, 8.86, 43.7], [5.1, 6.69, 43.7], [-2.32, 3.39, 43.45], [2.95, 4.86, 43.45], [1.11, 1.19, 42.69], [1.36, 5.24, 42.69], [5.24, 8.58, 42.46], [-2.23, 12.52, 42.46], [-0.25, 1.57, 41.52], [0.98, 6.6, 41.52], [-5.23, 8.91, 41.43], [1.24, 3.96, 41.43], [6.02, 6.79, 40.98], [3.36, 7.94, 40.98], [4.85, 10.33, 40.88], [3.63, 5.3, 40.88], [-0.64, 3.32, 39.94], [3.02, 3.18, 39.94], [-0.31, 14.52, 39.71], [3.25, 6.66, 39.71], [-0.69, 0.89, 38.95], [1.65, 7.03, 38.95], [1.13, 3.03, 38.73], [-0.49, 5.21, 38.73], [-0.72, 13.21, 38.56], [4.56, 7.06, 38.56], [-2.35, 3.18, 38.45], [3.16, 4.89, 38.45], [1.18, 4.91, 37.31], [-6.18, 8.97, 37.31], [5.19, 8.92, 37.31], [-2.58, 12.57, 37.31], [1.16, 6.89, 36.17], [-0.55, 1.38, 36.17], [3.33, 8.29, 36.06], [5.67, 6.82, 36.06], [1.48, 3.24, 35.89], [-0.7, 4.86, 35.89], [3.3, 5.38, 35.68], [-6.64, 6.85, 35.68], [2.93, 6.98, 34.91], [6.98, 7.22, 34.91], [-4.35, 10.56, 34.69], [-0.41, 3.09, 34.69], [1.57, 7.36, 33.75], [6.6, 8.58, 33.75], [4.21, 7.09, 33.65], [-0.75, 13.56, 33.65], [0.23, 4.97, 33.2], [1.38, 2.31, 33.2], [2.86, 4.71, 33.1], [-2.17, 3.48, 33.1], [4.99, 5.31, 32.16], [4.85, 8.97, 32.16], [1.51, 5.09, 31.93], [-6.35, 8.64, 31.93], [1.15, 6.68, 31.19], [-0.33, 1.4, 31.21], [-0.85, 12.65, 30.94], [5.13, 7.19, 30.93], [1.1, 3.78, 30.77], [-5.05, 9.05, 30.77], [3.28, 5.15, 30.67], [-2.63, 3.08, 30.7], [6.82, 6.92, 29.53], [3.24, 7.14, 29.55], [3.13, 3.27, 29.5], [-0.75, 3.26, 29.5], [-0.92, 1.34, 28.55], [-2.57, 11.01, 28.42], [1.28, 2.65, 28.21], [-0.12, 5.05, 28.13], [3.2, 8.99, 28.18], [4.93, 6.98, 27.98], [-6.41, 7.25, 27.97], [2.91, 5.05, 27.86], [0.87, 1.23, 27.12], [1.29, 5.38, 27.04], [5.07, 9.01, 27.11], [5.09, 5.08, 27.01], [-0.54, 1.13, 26.07], [-2.41, 10.69, 25.93], [-5.47, 8.72, 25.92], [1.29, 4.09, 25.84], [-3.52, 8.56, 48.76], [-2.21, 6.06, 48.76], [-0.78, 8.85, 48.68], [-6.3, 7.12, 48.68], [1.19, 8.78, 47.5], [1.37, 12.77, 47.5], [-2.24, 8.72, 47.66], [-2.37, 4.78, 47.66], [-2.53, 10.36, 46.86], [-4.01, 5.07, 46.86], [-0.61, 12.43, 46.66], [1.52, 10.77, 46.66], [-2.45, 7.42, 46.38], [-1.07, 4.99, 46.38], [-0.25, 8.78, 46.05], [-6.23, 6.6, 46.05], [3.19, 10.56, 45.08], [-0.4, 10.77, 45.08], [-0.47, 6.84, 45.12], [-4.3, 6.82, 45.12], [-4.46, 4.9, 43.97], [-2.36, 10.81, 43.97], [-2.29, 6.31, 43.83], [-3.77, 8.64, 43.83], [-0.35, 12.67, 43.7], [1.29, 10.5, 43.7], [-6.13, 7.2, 43.45], [-0.85, 8.67, 43.45], [-2.7, 4.99, 42.69], [-2.45, 9.04, 42.69], [1.44, 12.38, 42.46], [1.58, 8.72, 42.46], [-4.05, 5.37, 41.52], [-2.83, 10.4, 41.52], [-1.42, 5.11, 41.43], [-2.57, 7.77, 41.43], [2.22, 10.6, 40.98], [-0.44, 11.74, 40.98], [1.04, 14.14, 40.88], [-0.18, 9.11, 40.88], [-4.45, 7.13, 39.94], [-0.78, 6.99, 39.94], [3.49, 10.71, 39.71], [-0.56, 10.47, 39.71], [-4.49, 4.7, 38.95], [-2.16, 10.84, 38.95], [-2.67, 6.84, 38.73], [-4.3, 9.02, 38.73], [3.09, 9.4, 38.56], [0.75, 10.87, 38.56], [-6.15, 6.99, 38.45], [-0.64, 8.69, 38.45], [-2.63, 8.72, 37.31], [-2.37, 5.17, 37.31], [1.39, 12.73, 37.31], [1.23, 8.77, 37.31], [-2.65, 10.7, 36.17], [-4.35, 5.19, 36.17], [-0.47, 12.09, 36.06], [1.87, 10.63, 36.06], [-2.32, 7.04, 35.89], [-4.5, 8.67, 35.89], [-0.5, 9.18, 35.68], [-2.84, 3.04, 35.68], [-0.88, 10.78, 34.91], [3.18, 11.03, 34.91], [-0.55, 6.76, 34.69], [-4.21, 6.9, 34.69], [-2.23, 11.16, 33.75], [2.8, 12.39, 33.75], [0.4, 10.9, 33.65], [3.06, 9.75, 33.65], [-3.57, 8.77, 33.2], [-2.43, 6.12, 33.2], [-0.94, 8.51, 33.1], [-5.97, 7.29, 33.1], [1.18, 9.11, 32.16], [1.04, 12.78, 32.16], [-2.3, 8.89, 31.93], [-2.54, 4.84, 31.93], [-2.66, 10.48, 31.17], [-4.14, 5.22, 31.18], [2.96, 8.82, 30.97], [1.31, 11.0, 30.95], [-2.71, 7.59, 30.78], [-1.23, 5.26, 30.79], [-0.53, 8.97, 30.66], [-6.43, 6.87, 30.67], [3.01, 10.7, 29.58], [-0.57, 10.95, 29.57], [-0.6, 7.07, 29.52], [-4.55, 7.0, 29.52], [-4.67, 5.06, 28.48], [1.26, 7.19, 28.48], [-2.43, 6.44, 28.22], [-3.88, 8.84, 28.23], [-0.61, 12.82, 28.04], [1.09, 10.71, 28.1], [-2.6, 3.53, 27.99], [-0.91, 8.86, 27.86], [-3.0, 5.15, 27.12], [-2.5, 9.29, 27.13], [1.3, 12.62, 27.03], [1.36, 8.85, 27.02], [-4.37, 5.95, 26.19], [1.33, 6.78, 25.98], [-1.91, 4.9, 25.78], [-2.63, 8.08, 25.88]], "largest_force_eV_per_A": 0.019}, "notes_on_the_results": {"warnings": ["MgIn₂S₄'s bare levels, and so the dipole, are those of its partly filled plane, and may be far from a real surface's. So may the line-up, where the crystals hardly bond.", "The joined cell has rearranged, moving an atom of S in MgIn₂S₄ by 2.2 Å, and another search could end elsewhere.", "The crystals have begun to react or mix, and the values include that. These atoms have lost at least half of their shortest bonds to their own crystal, and are bonded to the other: 1 S of MgIn₂S₄ (from In to Y).", "Alone, the slab of MgIn₂S₄ has rearranged, moving an atom of Mg by 2.0 Å. Its bare levels are that slab's, and the work is measured against it.", "Another arrangement ties with the reported one, so its values could have come first.", "The comparison with measurements was made on an earlier build than this pair's runs, and wasn't repeated on theirs."]}, "run_times": ["structure search with the learned potential PET-MAD and D3 (314 atoms): 1,614 s on 16 vCPUs (AMD EPYC).", "r²SCAN+rVV10 potentials and edges of a bulk crystal in our DFT code, 2 runs (14 to 36 atoms): 9 to 29 s each on 16 vCPUs (AMD EPYC, Intel Xeon).", "HSE06 band edges of a bulk crystal in our DFT code (14 atoms): 21 s on 16 vCPUs (Intel Xeon).", "HSE06 band edges of a bulk crystal in our DFT code (36 atoms): 14 s on 60 vCPUs (AMD EPYC).", "r²SCAN+rVV10 relaxation of a slab in our DFT code, 3 runs (98 to 314 atoms): 154 to 3,096 s each on 16 vCPUs (Intel Xeon).", "r²SCAN+rVV10 single point of a slab in our DFT code, 3 runs (98 to 314 atoms): 61 to 472 s each on 16 vCPUs (Intel Xeon).", "structure search with the learned potential PET-MAD and D3 (314 atoms): 946 s on 16 vCPUs (Intel Xeon).", "r²SCAN+rVV10 single point of a slab in our DFT code, 2 runs (314 atoms): 145 to 147 s each on 32 vCPUs (AMD EPYC).", "r²SCAN+rVV10 single point of a slab in our DFT code, 2 runs (98 atoms): 46 to 56 s each on 8 vCPUs (AMD EPYC).", "r²SCAN+rVV10 single point of a slab in our DFT code, 2 runs (216 atoms): 70 to 118 s each on 16 vCPUs (AMD EPYC, Intel Xeon).", "potentials and band edges of a bulk crystal in our DFT code, in r²SCAN+rVV10, 2 runs (14 to 36 atoms): 4 to 8 s each on 16 vCPUs (AMD EPYC).", "r²SCAN+rVV10 relaxation of a slab in our DFT code, 2 runs (216 to 314 atoms): 231 to 642 s each on 32 vCPUs (Intel Xeon).", "r²SCAN+rVV10 relaxation of a slab in our DFT code (98 atoms): 169 s on 16 vCPUs (Intel Xeon).", "energies of bare slabs, with their faces cut and relaxed, in the learned potential PET-MAD with D3 (216 atoms): 97 s on 4 vCPUs (AMD EPYC).", "HSE06 band edges of MgIn₂S₄, at listed points and over the zone, in our DFT code (14 atoms): 29 s on 16 vCPUs (Intel Xeon).", "HSE06 band edges of Y₂MoO₆, at listed points and over the zone, in our DFT code (36 atoms): 31 s on 16 vCPUs (AMD EPYC)."]}